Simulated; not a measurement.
{"material": "P2₁/c Pt₅Se₄(001) on Pnma Sb₂Se₃(100)", "family": "metals on semiconductors and insulators", "design": {"substrate": "Sb2Se3", "film": "Pt5Se4", "fit": 1}, "method": "One abrupt interface between two stoichiometric slabs in vacuum, at 0 K, with the film strained to the substrate. Indices are on the axes of each space group's standard setting. Each crystal was relaxed beforehand in r²SCAN+rVV10 in VASP. The learned potential PET-MAD ranked its faces and endings, and with D3 chose the arrangement, and but for magnetic metals and some other magnets set the film's thinning and inner displacements and each slab's far face, which DFT holds as they are. r²SCAN+rVV10 in our DFT code (PAW, 480 eV, dipole correction) relaxed up to 6 Å on each side of the interface, and the same atoms of each slab alone, for up to three pairs of endings. The values are those of the pair with the highest work of separation less the cost of its two cuts, which is the potential's less what the bare slabs gain in DFT. Band edges are those of the unstrained bulk crystals in HSE06, plus any spin–orbit shift from r²SCAN in VASP, lined up by the atoms' potentials in each slab's middle, and followed to the interface along any field there.", "check_against_measurements": {"summary": "The barriers were compared with published measurements on 249 pairs, whatever face was measured and with a pair's two barriers related by its measured gap, and were 0.45 eV off for electrons and 0.53 for holes (root mean square), with the largest misses on wide gaps. Their differences between two substrates under one metal beat predicting none, though for electrons only narrowly without the gaps of over 5 eV, but those between two metals on one substrate didn't: they were 0.44 eV off against 0.38, though 70% of those measured at 0.2 eV or more had the right sign. The works were compared with those of 62 pairs, mostly from liquid drops on ceramics or glass and then raised by 28% (the median by which the solid metals' calculated surface energies exceed their liquids' measured surface tensions), and were 0.76 J/m² too high on average, most of all on nitrides, SiC and diamond, and their differences were worse than predicting none (1.04 against 0.54 J/m²). The dipole is unchecked. Where two metals' barriers were calculated to differ by 0.65 eV or more, the measured difference was typically a third of that, so a ranking of metals is the calculation's, and may not hold in real contacts. The 25 electron barriers that were calculated at 0.6 eV or less, with 1.5 eV or more for holes, were 0.5 eV too low on average. About a fifth of the library was added after this comparison: most of its magnets, ordered alloys and semimetals, every crystal of over 24 atoms, and those with Pr, Nd or a noble gas. Eleven electron barriers with those metals, seven of them Cr's, were then 0.77 eV off, or 0.43 without Cr on BN, which was 2.2 eV too low. Three more were stopped unfinished.", "properties": {"electron barrier": {"bar": "missed, with an error in a change of substrate of 0.63 eV, against a bar of 0.40 and 1.31 for predicting no change", "least_change_taken_as_resolved": "0.65 eV"}, "hole barrier": {"bar": "missed, with an error in a change of substrate of 0.80 eV, against a bar of 0.40 and 1.71 for predicting no change", "least_change_taken_as_resolved": "0.8 eV"}}, "failed": {"a barrier's change between two metals on one substrate": "an error of 0.44 eV, against a bar of 0.40 and 0.38 for predicting no change", "work of separation": "an error in a change of 1.04 J/m², against a bar of 0.45 and 0.54 for predicting no change"}}, "known_limit": "Against measurements of liquid metals on crystals with a gap, this method's works of separation did worse than predicting no change. They are those of ideal, clean faces, and can be many times the measured ones, above all on diamond, SiC and nitrides.", "warnings": ["Nothing tests how far the two crystals would react in time, or whether this interface could be grown. Other faces, endings or oxygen contents can give very different values."], "substrate": {"formula": "Sb2Se3", "space_group": "Pnma", "lattice_lengths_A": [11.993, 3.991, 11.636], "face": "(100)", "cells_in_the_ending": 1, "outer_planes_before_relaxing": "Se, SbSe at 0.9 Å, SbSe at 2.0 Å, SbSe at 3.0 Å", "on_the_relaxed_bare_face": "each element's outermost atom lies at a depth of 0.0 Å for Se and 0.9 Å for Sb", "hse06_gap_eV": 1.34, "r2scan_rvv10_gap_without_spin_orbit_coupling_eV": 1.12, "spin_orbit_coupling_included": true, "bare_ionisation_energy_eV": 5.47, "bare_electron_affinity_eV": 4.13}, "film": {"formula": "Pt5Se4", "space_group": "P2_1/c", "lattice_lengths_A": [6.603, 4.636, 11.174], "face": "(001)", "cells_in_the_ending": 1, "outer_planes_before_relaxing": "Pt, Se₂ at 0.3 Å, Pt₃ at 1.9 Å", "on_the_relaxed_bare_face": "each element's outermost atom lies at a depth of 0.0 Å for Se and 0.0 Å for Pt", "note": "The lattice lengths are the unstrained crystal's, and the bare levels the strained film's.", "bare_work_function_eV": 5.38}, "fit": "3 cells of Pt₅Se₄(001) on 2 of Sb₂Se₃(100), with [1-10] along [010], in 92.9 Å² and 161 atoms; the film is strained by +2.2% and −1.1% in the plane and −0.6% along its normal", "values": {"electron_barrier_eV": 0.81, "hole_barrier_eV": 0.53, "work_of_separation_J_per_m2": 0.52, "shortest_distance_across_A": 2.49, "interface_dipole_eV": 0.44}, "standard_errors": {}, "definitions": {"electron_barrier_eV": "The substrate's conduction edge less the Fermi level.", "hole_barrier_eV": "The Fermi level less the substrate's valence edge.", "work_of_separation_J_per_m2": "The energy to part the interface into two relaxed slabs, with the film still strained.", "shortest_distance_across_A": "The shortest distance between an atom of the substrate and one of the film.", "interface_dipole_eV": "How far joining raises the film's levels against the substrate's, from where a common vacuum level puts them."}, "search": ["the learned potential PET-MAD, with D3's dispersion, relaxed 32 placings, and has a work of separation of 0.56 J/m² for this one", "Sb₂Se₃ ends, before relaxing and in one cell of its face, in Se, SbSe at 0.9 Å, SbSe at 2.0 Å, SbSe at 3.0 Å", "Pt₅Se₄ ends, before relaxing and in one cell of its face, in Pt, Se₂ at 0.3 Å, Pt₃ at 1.9 Å"], "other_endings": [], "bonding": "shortest distance across 2.49 Å (Pt–Se, the film's atom first); contacts within 1.17 times their covalent radii and 0.7 Å of both atoms' shortest: Pt–Se 1.1 per nm² at 2.49 Å, Pt–Sb 1.1 per nm² at 2.84 Å", "structure": {"cell_A": [[7.983, 0.0, 0.0], [0.0, 11.636, 0.0], [0.0, 0.0, 53.76]], "symbols": "Se Sb Se Se Sb Sb Se Se Sb Se Se Sb Se Se Sb Sb Se Se Sb Se Se Sb Se Se Sb Sb Se Se Sb Se Se Sb Se Se Sb Sb Se Se Sb Se Se Sb Se Se Sb Sb Se Se Sb Se Se Sb Se Se Sb Sb Se Se Sb Se Se Sb Se Se Sb Sb Se Se Sb Se Se Sb Se Se Sb Sb Se Se Sb Se Pt Se Se Pt Pt Pt Se Se Pt Pt Se Se Pt Pt Pt Se Se Pt Pt Se Se Pt Pt Pt Se Se Pt Pt Se Se Pt Pt Pt Se Se Pt Pt Se Se Pt Pt Pt Se Se Pt Pt Se Se Pt Pt Pt Se Se Pt Pt Se Se Pt Pt Pt Se Se Pt Pt Se Se Pt Pt Pt Se Se Pt Pt Se Se Pt Pt Pt Se Se Pt", "substrate_atoms": 80, "positions_from_the_learned_potential_A": [[0.99, 2.22, 7.2], [2.99, 0.53, 8.07], [2.99, 5.28, 8.02], [1.0, 10.08, 9.2], [0.99, 4.04, 9.26], [2.99, 7.88, 10.18], [2.99, 1.49, 10.45], [0.99, 6.42, 11.28], [0.99, 11.21, 11.52], [2.99, 9.39, 12.35], [1.0, 3.57, 13.3], [2.99, 5.38, 14.08], [2.99, 0.63, 14.3], [1.0, 7.3, 15.18], [1.0, 2.0, 15.47], [2.99, 9.64, 16.18], [2.99, 4.33, 16.47], [1.0, 11.0, 17.35], [1.0, 6.26, 17.57], [2.99, 8.07, 18.35], [1.0, 2.25, 19.3], [2.99, 0.44, 20.08], [2.99, 5.18, 20.29], [1.0, 10.15, 21.18], [1.0, 3.82, 21.46], [2.99, 7.81, 22.18], [2.99, 1.49, 22.46], [1.0, 6.45, 23.35], [1.0, 11.2, 23.56], [2.99, 9.39, 24.34], [0.98, 3.59, 25.28], [2.95, 5.49, 26.13], [2.99, 0.66, 26.32], [1.01, 7.28, 27.18], [0.99, 2.09, 27.44], [2.98, 9.93, 28.18], [2.97, 4.24, 28.45], [0.97, 11.1, 29.48], [0.9, 6.17, 29.67], [3.0, 8.04, 30.23], [4.99, 2.22, 7.2], [6.98, 0.53, 8.07], [6.98, 5.28, 8.02], [4.99, 10.08, 9.2], [4.98, 4.04, 9.26], [6.98, 7.88, 10.18], [6.98, 1.49, 10.45], [4.99, 6.42, 11.28], [4.98, 11.21, 11.52], [6.99, 9.39, 12.35], [4.99, 3.57, 13.3], [6.99, 5.38, 14.08], [6.99, 0.63, 14.3], [4.99, 7.3, 15.18], [4.99, 2.0, 15.47], [6.99, 9.64, 16.18], [6.99, 4.33, 16.47], [4.99, 11.0, 17.35], [4.99, 6.26, 17.57], [6.99, 8.07, 18.35], [4.99, 2.25, 19.3], [6.99, 0.44, 20.08], [6.99, 5.18, 20.29], [4.99, 10.15, 21.18], [4.99, 3.82, 21.46], [6.99, 7.81, 22.18], [6.99, 1.49, 22.46], [4.99, 6.45, 23.35], [4.99, 11.2, 23.56], [6.99, 9.39, 24.34], [5.0, 3.61, 25.29], [6.99, 5.46, 26.09], [6.98, 0.64, 26.31], [4.96, 7.31, 27.1], [4.98, 2.11, 27.43], [6.97, 9.91, 28.15], [6.99, 4.3, 28.48], [5.0, 11.11, 29.5], [5.01, 6.22, 29.48], [6.96, 7.97, 30.17], [3.88, 10.73, 46.55], [6.28, 10.74, 46.56], [4.13, 2.97, 46.44], [6.54, 0.97, 44.91], [3.9, 1.1, 44.86], [1.25, 1.03, 44.93], [3.67, 10.71, 43.39], [1.52, 2.97, 43.38], [3.92, 3.0, 43.04], [5.25, 10.75, 41.37], [0.72, 0.67, 41.08], [4.46, 1.41, 41.0], [7.03, 11.37, 39.5], [3.48, 10.06, 39.48], [2.6, 0.99, 39.46], [5.17, 10.95, 37.95], [3.58, 3.93, 37.89], [4.37, 1.62, 37.59], [5.71, 9.36, 35.93], [2.79, 1.6, 35.6], [5.97, 1.67, 35.59], [3.06, 3.51, 34.05], [5.72, 11.29, 34.14], [3.1, 11.31, 34.03], [5.52, 9.41, 32.62], [3.34, 1.57, 32.4], [5.75, 1.6, 32.37], [6.54, 2.98, 46.55], [0.96, 2.98, 46.56], [6.79, 6.85, 46.44], [1.22, 4.85, 44.91], [6.56, 4.98, 44.86], [3.91, 4.91, 44.93], [6.33, 2.95, 43.39], [4.18, 6.84, 43.38], [6.58, 6.88, 43.04], [7.92, 2.99, 41.37], [3.39, 4.55, 41.08], [7.12, 5.29, 41.0], [1.7, 3.62, 39.5], [6.14, 2.3, 39.48], [5.26, 4.87, 39.46], [7.83, 3.2, 37.95], [6.24, 7.81, 37.89], [7.03, 5.5, 37.59], [0.4, 1.63, 35.94], [5.46, 5.48, 35.59], [0.65, 5.52, 35.54], [5.74, 7.44, 34.07], [0.42, 3.49, 34.07], [5.76, 3.59, 34.04], [0.18, 1.62, 32.5], [6.07, 5.49, 32.42], [0.5, 5.52, 32.31], [1.22, 6.86, 46.55], [3.62, 6.86, 46.56], [1.46, 10.73, 46.44], [3.88, 8.73, 44.91], [1.24, 8.86, 44.86], [6.57, 8.79, 44.93], [1.0, 6.83, 43.39], [6.84, 10.72, 43.38], [1.26, 10.76, 43.04], [2.59, 6.87, 41.37], [6.05, 8.43, 41.08], [1.8, 9.17, 41.0], [4.36, 7.49, 39.5], [0.82, 6.18, 39.48], [7.92, 8.75, 39.46], [2.51, 7.08, 37.95], [0.92, 0.05, 37.89], [1.71, 9.37, 37.59], [3.06, 5.46, 35.92], [0.12, 9.4, 35.6], [3.3, 9.37, 35.55], [0.4, 11.34, 34.06], [3.08, 7.34, 34.1], [0.45, 7.52, 34.05], [2.91, 5.43, 32.55], [0.69, 9.44, 32.47], [3.11, 9.34, 32.34]], "relaxed_positions_A": [[0.99, 2.22, 7.2], [2.99, 0.53, 8.07], [2.99, 5.28, 8.02], [1.0, 10.08, 9.2], [0.99, 4.04, 9.26], [2.99, 7.88, 10.18], [2.99, 1.49, 10.45], [0.99, 6.42, 11.28], [0.99, 11.21, 11.52], [2.99, 9.39, 12.35], [1.0, 3.57, 13.3], [2.99, 5.38, 14.08], [2.99, 0.63, 14.3], [1.0, 7.3, 15.18], [1.0, 2.0, 15.47], [2.99, 9.64, 16.18], [2.99, 4.33, 16.47], [1.0, 11.0, 17.35], [1.0, 6.26, 17.57], [2.99, 8.07, 18.35], [1.0, 2.25, 19.3], [2.99, 0.44, 20.08], [2.99, 5.18, 20.29], [1.0, 10.15, 21.18], [1.0, 3.82, 21.46], [2.99, 7.81, 22.18], [2.99, 1.49, 22.46], [1.0, 6.45, 23.35], [1.0, 11.2, 23.56], [2.99, 9.39, 24.34], [0.95, 3.56, 25.25], [2.94, 5.47, 26.09], [2.98, 0.65, 26.3], [1.02, 7.27, 27.14], [0.99, 2.07, 27.42], [2.99, 9.89, 28.21], [2.96, 4.23, 28.39], [0.97, 11.11, 29.46], [0.89, 6.21, 29.63], [3.0, 8.05, 30.26], [4.99, 2.22, 7.2], [6.98, 0.53, 8.07], [6.98, 5.28, 8.02], [4.99, 10.08, 9.2], [4.98, 4.04, 9.26], [6.98, 7.88, 10.18], [6.98, 1.49, 10.45], [4.99, 6.42, 11.28], [4.98, 11.21, 11.52], [6.99, 9.39, 12.35], [4.99, 3.57, 13.3], [6.99, 5.38, 14.08], [6.99, 0.63, 14.3], [4.99, 7.3, 15.18], [4.99, 2.0, 15.47], [6.99, 9.64, 16.18], [6.99, 4.33, 16.47], [4.99, 11.0, 17.35], [4.99, 6.26, 17.57], [6.99, 8.07, 18.35], [4.99, 2.25, 19.3], [6.99, 0.44, 20.08], [6.99, 5.18, 20.29], [4.99, 10.15, 21.18], [4.99, 3.82, 21.46], [6.99, 7.81, 22.18], [6.99, 1.49, 22.46], [4.99, 6.45, 23.35], [4.99, 11.2, 23.56], [6.99, 9.39, 24.34], [5.0, 3.57, 25.26], [6.98, 5.43, 26.04], [6.97, 0.62, 26.29], [4.94, 7.29, 27.07], [4.96, 2.1, 27.42], [6.98, 9.91, 28.13], [6.98, 4.33, 28.44], [5.01, 11.12, 29.48], [4.99, 6.23, 29.45], [6.95, 7.98, 30.16], [3.9, 10.74, 46.6], [6.29, 10.75, 46.61], [4.14, 2.98, 46.49], [6.55, 0.98, 44.96], [3.92, 1.11, 44.91], [1.26, 1.04, 44.98], [3.68, 10.72, 43.44], [1.53, 2.98, 43.43], [3.93, 3.01, 43.09], [5.27, 10.76, 41.42], [0.74, 0.68, 41.13], [4.47, 1.42, 41.05], [7.04, 11.38, 39.55], [3.5, 10.07, 39.53], [2.61, 1.0, 39.51], [5.19, 10.96, 38.0], [3.59, 3.94, 37.94], [4.38, 1.63, 37.64], [5.73, 9.36, 35.96], [2.81, 1.61, 35.64], [5.98, 1.66, 35.64], [3.07, 3.53, 34.09], [5.72, 11.31, 34.18], [3.1, 11.31, 34.07], [5.53, 9.44, 32.63], [3.34, 1.58, 32.41], [5.75, 1.62, 32.41], [6.56, 2.99, 46.6], [0.97, 2.99, 46.61], [6.8, 6.86, 46.49], [1.23, 4.86, 44.96], [6.58, 4.99, 44.91], [3.92, 4.92, 44.98], [6.34, 2.96, 43.44], [4.2, 6.85, 43.43], [6.59, 6.89, 43.09], [7.93, 3.0, 41.42], [3.4, 4.56, 41.13], [7.13, 5.3, 41.05], [1.72, 3.63, 39.55], [6.16, 2.31, 39.53], [5.28, 4.88, 39.51], [7.85, 3.21, 38.0], [6.26, 7.82, 37.94], [7.05, 5.51, 37.64], [0.42, 1.62, 35.95], [5.49, 5.48, 35.62], [0.66, 5.51, 35.61], [5.74, 7.45, 34.09], [0.42, 3.52, 34.12], [5.77, 3.59, 34.07], [0.18, 1.65, 32.52], [6.05, 5.48, 32.43], [0.48, 5.52, 32.35], [1.23, 6.87, 46.6], [3.63, 6.87, 46.61], [1.48, 10.74, 46.49], [3.89, 8.74, 44.96], [1.25, 8.87, 44.91], [6.58, 8.8, 44.98], [1.02, 6.84, 43.44], [6.86, 10.73, 43.43], [1.27, 10.77, 43.09], [2.61, 6.88, 41.42], [6.06, 8.44, 41.13], [1.81, 9.18, 41.05], [4.38, 7.5, 39.55], [0.84, 6.19, 39.53], [7.94, 8.76, 39.51], [2.52, 7.09, 38.0], [0.93, 0.06, 37.94], [1.72, 9.38, 37.64], [3.08, 5.46, 35.95], [0.15, 9.39, 35.62], [3.31, 9.36, 35.6], [0.41, 11.35, 34.09], [3.08, 7.36, 34.13], [0.45, 7.51, 34.06], [2.9, 5.46, 32.57], [0.66, 9.44, 32.48], [3.09, 9.38, 32.36]], "largest_force_eV_per_A": 0.013}, "run_times": ["structure search with the learned potential PET-MAD and D3 (161 atoms): 246 s on 16 vCPUs (Intel Xeon).", "r²SCAN+rVV10 potentials and edges of a bulk crystal in our DFT code (20 atoms): 27 s on 16 vCPUs (AMD EPYC).", "HSE06 band edges of a bulk crystal in our DFT code (20 atoms): 43 s on 16 vCPUs (AMD EPYC).", "r²SCAN+rVV10 relaxation of a slab in our DFT code, 3 runs (80 to 161 atoms): 115 to 1,243 s each on 16 vCPUs (AMD EPYC, Intel Xeon).", "r²SCAN+rVV10 single point of a slab in our DFT code (161 atoms): 231 s on 60 vCPUs (Intel Xeon).", "r²SCAN+rVV10 single point of a slab in our DFT code, 2 runs (80 to 81 atoms): 132 to 166 s each on 16 vCPUs (AMD EPYC)."]}